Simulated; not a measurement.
{"material": "amorphous Si₆₂Al₃₈ oxynitride with 7% N", "family": "silicate, aluminate and oxynitride glasses", "design": {"Al": 38, "Mg": 0, "Sr": 0, "La": 0, "Y": 0, "Sc": 0, "Ta": 0, "Ti": 0, "nitrogen": 7}, "nominal_atomic_percent": {"Si": 22.55, "Al": 13.82, "O": 59.17, "N": 4.45}, "method": "One small cell of this glass, which a learned potential quenched from the melt. r²SCAN in the DFT code relaxed the atoms without spin, in a cell whose volume the potential had set, and HSE06 was run on the result. A gap lies between a cell's highest filled and lowest empty levels at Γ, so tail and defect states count. The formation energy is from the elements' crystals and O₂ and N₂ molecules, with no correction. The quench is many orders of magnitude faster than any real melt's, and the glass has no hydrogen or pores, so a deposited film may be denser or lighter. This composition may crystallise, unmix or lose nitrogen when it is really melted.", "check_against_measurements": "None of these values has been checked against measurements.", "atoms_in_the_cell": {"Al": 11, "N": 3, "O": 48, "Si": 18}, "shows_crystalline_order": false, "formation_energy_ev_per_atom": -2.861, "r2scan_gap_ev": 4.442, "hse06_gap_ev": 5.443, "relaxation": {"converged": true, "steps": 5, "energy_change_ev": -0.054, "largest_force_left_ev_per_angstrom": 0.056}, "structure_from_the_learned_potential": {"cubic_cell_side_angstrom": 10.254, "positions_angstrom": {"Al": [[6.588, 8.179, 2.756], [7.295, 0.631, 4.68], [0.311, 4.671, 5.798], [3.649, 4.711, 1.889], [9.15, 3.298, 0.556], [2.628, 9.548, 9.718], [9.07, 2.92, 3.522], [3.129, 4.932, 6.427], [4.953, 6.925, 6.971], [10.133, 5.685, 9.794], [5.133, 0.116, 2.505]], "N": [[0.745, 9.627, 9.556], [6.736, 6.588, 7.176], [4.993, 4.404, 3.264]], "O": [[10.048, 7.414, 0.759], [4.438, 5.99, 5.509], [3.654, 6.007, 7.891], [3.577, 9.805, 2.873], [5.342, 7.145, 3.292], [4.689, 0.916, 6.715], [0.532, 1.658, 7.925], [2.565, 5.754, 2.767], [1.732, 5.697, 5.268], [4.17, 3.494, 6.334], [6.357, 0.458, 9.371], [6.392, 2.564, 7.69], [3.855, 5.534, 0.338], [3.388, 0.655, 0.236], [4.454, 8.565, 6.872], [7.53, 3.416, 3.002], [6.209, 2.213, 4.985], [7.986, 7.276, 2.315], [1.214, 0.558, 3.581], [0.044, 3.767, 9.468], [6.501, 7.928, 9.486], [3.114, 3.105, 1.423], [5.049, 2.632, 9.922], [6.417, 9.73, 3.698], [9.877, 2.259, 1.932], [10.052, 9.71, 1.888], [7.74, 2.664, 10.051], [8.826, 1.089, 3.783], [8.509, 7.842, 5.463], [9.133, 5.467, 6.302], [2.519, 10.081, 7.887], [2.56, 2.795, 9.126], [5.993, 9.267, 1.355], [1.832, 8.112, 3.936], [10.155, 3.522, 4.623], [5.506, 1.78, 2.514], [8.523, 8.433, 8.005], [0.052, 6.373, 3.291], [1.5, 6.006, 9.354], [9.388, 5.039, 1.193], [7.846, 0.033, 6.174], [8.591, 6.111, 9.146], [3.272, 7.967, 9.717], [6.967, 5.687, 4.708], [1.44, 4.071, 7.122], [2.791, 10.051, 5.372], [0.09, 9.59, 6.734], [8.352, 9.48, 0.162]], "Si": [[2.362, 9.656, 3.884], [8.791, 9.051, 6.545], [9.875, 9.056, 0.411], [0.818, 0.054, 7.993], [3.683, 9.929, 6.679], [5.41, 5.798, 4.154], [6.43, 2.105, 9.281], [10.126, 0.778, 2.752], [9.345, 6.516, 2.014], [1.153, 3.085, 8.428], [1.624, 6.506, 3.783], [3.07, 6.374, 9.482], [5.994, 3.052, 3.35], [7.862, 6.353, 5.9], [3.519, 2.282, 0.116], [7.594, 7.176, 8.505], [5.31, 2.391, 6.48], [6.777, 9.381, 10.158]]}}, "structure_relaxed_by_dft": {"cubic_cell_side_angstrom": 10.254, "positions_angstrom": {"Al": [[6.582, 8.175, 2.758], [7.29, 0.624, 4.686], [0.309, 4.671, 5.799], [3.651, 4.709, 1.883], [9.156, 3.292, 0.555], [2.643, 9.547, 9.712], [9.071, 2.927, 3.538], [3.148, 4.94, 6.429], [4.953, 6.928, 6.98], [10.13, 5.707, 9.798], [5.13, 0.129, 2.502]], "N": [[0.75, 9.61, 9.554], [6.735, 6.59, 7.172], [5.005, 4.417, 3.249]], "O": [[10.058, 7.405, 0.77], [4.441, 6.003, 5.501], [3.652, 6.007, 7.892], [3.568, 9.813, 2.861], [5.319, 7.161, 3.296], [4.682, 0.92, 6.717], [0.526, 1.657, 7.946], [2.548, 5.751, 2.753], [1.732, 5.694, 5.274], [4.192, 3.503, 6.338], [6.347, 0.45, 9.361], [6.405, 2.557, 7.685], [3.859, 5.526, 0.328], [3.389, 0.666, 0.217], [4.46, 8.571, 6.902], [7.537, 3.424, 3.016], [6.213, 2.209, 4.976], [7.981, 7.256, 2.333], [1.205, 0.543, 3.583], [0.042, 3.771, 9.467], [6.48, 7.917, 9.48], [3.126, 3.097, 1.425], [5.062, 2.644, 9.92], [6.404, 9.728, 3.706], [9.875, 2.26, 1.947], [10.055, 9.712, 1.872], [7.747, 2.637, 10.061], [8.827, 1.087, 3.787], [8.501, 7.851, 5.472], [9.137, 5.476, 6.303], [2.516, 10.096, 7.895], [2.567, 2.806, 9.124], [5.988, 9.263, 1.349], [1.83, 8.104, 3.916], [10.177, 3.513, 4.622], [5.53, 1.787, 2.494], [8.51, 8.438, 8.013], [0.041, 6.354, 3.312], [1.495, 6.021, 9.362], [9.387, 5.042, 1.193], [7.85, 0.045, 6.179], [8.584, 6.127, 9.158], [3.285, 7.968, 9.706], [6.975, 5.706, 4.691], [1.436, 4.069, 7.123], [2.799, 10.031, 5.37], [0.082, 9.598, 6.74], [8.343, 9.463, 0.156]], "Si": [[2.358, 9.645, 3.877], [8.785, 9.054, 6.552], [9.869, 9.043, 0.401], [0.818, 0.053, 7.994], [3.68, 9.922, 6.684], [5.417, 5.806, 4.149], [6.435, 2.099, 9.274], [10.114, 0.77, 2.752], [9.345, 6.514, 2.021], [1.161, 3.084, 8.431], [1.622, 6.496, 3.781], [3.068, 6.375, 9.483], [5.993, 3.063, 3.339], [7.857, 6.352, 5.897], [3.531, 2.291, 0.109], [7.579, 7.177, 8.503], [5.317, 2.386, 6.482], [6.76, 9.365, 10.147]]}}, "run_times": ["a learned potential's quench at 7 K/ps in LAMMPS, 4 melts to a run, 4 runs (396 to 404 atoms): 4,664 to 5,535 s each on 4 vCPUs (AMD EPYC).", "a learned potential's quench of 6 small cells in LAMMPS (80 atoms): 216 s on 4 vCPUs (AMD EPYC).", "r²SCAN relaxation, 6 runs (77 to 82 atoms): 17 to 38 s each on 16 vCPUs (AMD EPYC).", "r²SCAN single point, 6 runs (77 to 82 atoms): 5 to 9 s each on 16 vCPUs (AMD EPYC).", "HSE06 single point, 6 runs (77 to 82 atoms): 16 to 24 s each on 16 vCPUs (AMD EPYC)."]}